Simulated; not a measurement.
{"series": "Paramagnetic pairs with Al on a site of Si in β-Si₃N₄, at the charge -1", "what_changes": "its partner (a small v is a vacancy)", "about": "These values are gathered from the members' own records, and the series may have further members that aren't given here. A pair of members is compared in the methods that have both. The methods disagree on it if two put it in opposite orders, each by more than any stated margin, and it's otherwise too close to tell if one is within that margin. Signs are counted likewise. A percentage is null where the mean size is within the margin. Agreement between methods doesn't show that they're right.", "quantities": [{"quantity": "the principal hyperfine coupling of ¹⁴N, for the shell and along the axis where it's largest in HSE06, in MHz", "methods_and_checks": ["These are calculated by DFT in VASP, in HSE06, a dielectric-dependent PBE0, r²SCAN and PBEsol, all at HSE06's static structure, with no spin–orbit coupling. Even in the hybrids, a small isotropic part can be off by tens of per cent or more for that reason, as each record's tests on radicals show. Each cell has one k-point. For the same spin density a coupling goes as 1/S. Against measured couplings, HSE06's median error in size was 7% for nuclei other than transition-metal guests' own, which passed our check, and 39% for those, which missed it: d³ and d⁵ ions were too small, and the d⁷ and d⁸ ions of Co, Ni and Cu too large."], "members": [{"member": "Al_Si, S = 1/2", "HSE06": 96.1, "DD-PBE0": 96.0, "r²SCAN": 113.0, "PBEsol": 70.4}, {"member": "B_Si, S = 1/2", "HSE06": 105.0, "DD-PBE0": 105.0, "r²SCAN": 124.0, "PBEsol": 77.3}, {"member": "H_i, S = 1/2", "note": "never the lowest charge", "HSE06": 16.1, "DD-PBE0": 16.1, "r²SCAN": 19.0, "PBEsol": 15.3}, {"member": "v_N, S = 1/2", "note": "on site 1 of N's 2 kinds (3 Si at a mean 1.73 Å in the crystal)", "HSE06": 38.6, "DD-PBE0": 38.7, "r²SCAN": 41.4, "PBEsol": 36.1}], "agreement": {"margin": 1.0, "all methods": {"on_each_member's_sign": {"agree": 4, "disagree": 0}, "on_each_pair's_order": {"agree": 6, "disagree": 0}}, "DD-PBE0 against HSE06": {"on_each_member's_sign": {"agree": 4, "disagree": 0}, "on_each_pair's_order": {"agree": 6, "disagree": 0}, "mean_difference": 0.0, "mean_absolute_difference_as_percent_of_the_mean_size": 0.1, "mean_absolute_difference_in_changes_between_members_as_percent_of_their_mean_size": 0.2}, "r²SCAN against HSE06": {"on_each_member's_sign": {"agree": 4, "disagree": 0}, "on_each_pair's_order": {"agree": 6, "disagree": 0}, "mean_difference": 10.4, "mean_absolute_difference_as_percent_of_the_mean_size": 16.3, "mean_absolute_difference_in_changes_between_members_as_percent_of_their_mean_size": 19.3}, "PBEsol against HSE06": {"on_each_member's_sign": {"agree": 4, "disagree": 0}, "on_each_pair's_order": {"agree": 6, "disagree": 0}, "mean_difference": -14.2, "mean_absolute_difference_as_percent_of_the_mean_size": 22.2, "mean_absolute_difference_in_changes_between_members_as_percent_of_their_mean_size": 32.0}}}, {"quantity": "the principal hyperfine coupling of ²⁹Si, for the shell and along the axis where it's largest in HSE06, in MHz", "methods_and_checks": ["These are calculated by DFT in VASP, in HSE06, a dielectric-dependent PBE0, r²SCAN and PBEsol, all at HSE06's static structure, with no spin–orbit coupling. Even in the hybrids, a small isotropic part can be off by tens of per cent or more for that reason, as each record's tests on radicals show. Each cell has one k-point. For the same spin density a coupling goes as 1/S. Against measured couplings, HSE06's median error in size was 7% for nuclei other than transition-metal guests' own, which passed our check, and 39% for those, which missed it: d³ and d⁵ ions were too small, and the d⁷ and d⁸ ions of Co, Ni and Cu too large."], "members": [{"member": "Al_Si, S = 1/2", "HSE06": 30.9, "DD-PBE0": 30.8, "r²SCAN": 30.2, "PBEsol": 23.0}, {"member": "B_Si, S = 1/2", "HSE06": 30.7, "DD-PBE0": 30.6, "r²SCAN": 30.1, "PBEsol": 23.0}, {"member": "H_i, S = 1/2", "note": "never the lowest charge", "HSE06": -3.06, "DD-PBE0": -3.1, "r²SCAN": -3.62, "PBEsol": -3.01}, {"member": "v_N, S = 1/2", "note": "on site 1 of N's 2 kinds (3 Si at a mean 1.73 Å in the crystal)", "HSE06": -799.0, "DD-PBE0": -801.0, "r²SCAN": -810.0, "PBEsol": -743.0}], "agreement": {"margin": 1.0, "all methods": {"on_each_member's_sign": {"agree": 4, "disagree": 0}, "on_each_pair's_order": {"agree": 5, "disagree": 0, "too_close_to_tell": 1}}, "DD-PBE0 against HSE06": {"on_each_member's_sign": {"agree": 4, "disagree": 0}, "on_each_pair's_order": {"agree": 5, "disagree": 0, "too_close_to_tell": 1}, "mean_difference": -0.56, "mean_absolute_difference_as_percent_of_the_mean_size": 0.3, "mean_absolute_difference_in_changes_between_members_as_percent_of_their_mean_size": 0.2}, "r²SCAN against HSE06": {"on_each_member's_sign": {"agree": 4, "disagree": 0}, "on_each_pair's_order": {"agree": 5, "disagree": 0, "too_close_to_tell": 1}, "mean_difference": -3.21, "mean_absolute_difference_as_percent_of_the_mean_size": 1.5, "mean_absolute_difference_in_changes_between_members_as_percent_of_their_mean_size": 1.2}, "PBEsol against HSE06": {"on_each_member's_sign": {"agree": 4, "disagree": 0}, "on_each_pair's_order": {"agree": 5, "disagree": 0, "too_close_to_tell": 1}, "mean_difference": 10.1, "mean_absolute_difference_as_percent_of_the_mean_size": 8.3, "mean_absolute_difference_in_changes_between_members_as_percent_of_their_mean_size": 7.9}}}]}